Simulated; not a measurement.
{"material": "P6₃/mmc Ti₂GaN(0001) on F-43m BP(110)", "family": "metals on semiconductors and insulators", "design": {"substrate": "BP", "film": "Ti2GaN", "fit": 1}, "method": "One abrupt interface between two stoichiometric slabs in vacuum, at 0 K, with the film strained to the substrate. Indices are on the axes of each space group's standard setting. Each crystal was relaxed beforehand in r²SCAN+rVV10 in VASP. The learned potential PET-MAD ranked its faces and endings, and with D3 chose the arrangement, and but for magnetic metals and some other magnets set the film's thinning and inner displacements and each slab's far face, which DFT holds as they are. r²SCAN+rVV10 in our DFT code (PAW, 480 eV, dipole correction) relaxed up to 6 Å on each side of the interface, and the same atoms of each slab alone, for up to three pairs of endings. The values are those of the pair with the highest work of separation less the cost of its two cuts, which is the potential's less what the bare slabs gain in DFT. Band edges are those of the unstrained bulk crystals in HSE06, plus any spin–orbit shift from r²SCAN in VASP, lined up by the atoms' potentials in each slab's middle, and followed to the interface along any field there.", "check_against_measurements": {"summary": "The barriers were compared with published measurements on 249 pairs, whatever face was measured and with a pair's two barriers related by its measured gap, and were 0.45 eV off for electrons and 0.53 for holes (root mean square), with the largest misses on wide gaps. Their differences between two substrates under one metal beat predicting none, though for electrons only narrowly without the gaps of over 5 eV, but those between two metals on one substrate didn't: they were 0.44 eV off against 0.38, though 70% of those measured at 0.2 eV or more had the right sign. The works were compared with those of 62 pairs, mostly from liquid drops on ceramics or glass and then raised by 28% (the median by which the solid metals' calculated surface energies exceed their liquids' measured surface tensions), and were 0.76 J/m² too high on average, most of all on nitrides, SiC and diamond, and their differences were worse than predicting none (1.04 against 0.54 J/m²). The dipole is unchecked. Where two metals' barriers were calculated to differ by 0.65 eV or more, the measured difference was typically a third of that, so a ranking of metals is the calculation's, and may not hold in real contacts. The 25 electron barriers that were calculated at 0.6 eV or less, with 1.5 eV or more for holes, were 0.5 eV too low on average. About a fifth of the library was added after this comparison: most of its magnets, ordered alloys and semimetals, every crystal of over 24 atoms, and those with Pr, Nd or a noble gas. Eleven electron barriers with those metals, seven of them Cr's, were then 0.77 eV off, or 0.43 without Cr on BN, which was 2.2 eV too low. Three more were stopped unfinished.", "properties": {"electron barrier": {"bar": "missed, with an error in a change of substrate of 0.63 eV, against a bar of 0.40 and 1.31 for predicting no change", "least_change_taken_as_resolved": "0.65 eV"}, "hole barrier": {"bar": "missed, with an error in a change of substrate of 0.80 eV, against a bar of 0.40 and 1.71 for predicting no change", "least_change_taken_as_resolved": "0.8 eV"}}, "failed": {"a barrier's change between two metals on one substrate": "an error of 0.44 eV, against a bar of 0.40 and 0.38 for predicting no change", "work of separation": "an error in a change of 1.04 J/m², against a bar of 0.45 and 0.54 for predicting no change"}}, "known_limit": "Against measurements of liquid metals on crystals with a gap, this method's works of separation did worse than predicting no change. They are those of ideal, clean faces, and can be many times the measured ones, above all on diamond, SiC and nitrides. Our DFT code often warns that a k-mesh, which is shifted off Γ, lacks the crystal's symmetry. For 107 bulk crystals with that warning, the HSE06 gaps were within 0.1 eV of VASP's. Its effect on the slabs is untested.", "warnings": ["Nothing tests how far the two crystals would react in time, or whether this interface could be grown. Other faces, endings or oxygen contents can give very different values."], "caution": "Some of these results are doubtful; see the notes after them.", "substrate": {"formula": "BP", "space_group": "F-43m", "lattice_lengths_A": [4.527, 4.527, 4.527], "face": "(110)", "cells_in_the_ending": 1, "outer_planes_before_relaxing": "BP, BP at 1.6 Å", "on_the_relaxed_bare_face": "each element's outermost atom lies at a depth of 0.0 Å for P and 0.5 Å for B", "hse06_gap_eV": 1.95, "r2scan_rvv10_gap_without_spin_orbit_coupling_eV": 1.38, "spin_orbit_coupling_included": false, "bare_ionisation_energy_eV": 6.09, "bare_electron_affinity_eV": 4.14}, "film": {"formula": "Ti2GaN", "space_group": "P6_3/mmc", "lattice_lengths_A": [2.993, 2.993, 13.243], "face": "(0001)", "cells_in_the_ending": 1, "outer_planes_before_relaxing": "Ti, N at 1.2 Å, Ti at 2.3 Å", "on_the_relaxed_bare_face": "each element's outermost atom lies at a depth of 0.0 Å for Ti, 1.1 Å for N and 4.4 Å for Ga", "note": "The lattice lengths are the unstrained crystal's, and the bare levels the strained film's.", "bare_work_function_eV": 4.88}, "fit": "11 cells of Ti₂GaN(0001) on 6 of BP(110), with [5-4-10] along [1-1-1], in 86.9 Å² and 256 atoms; the film is strained by +4.2% and −2.2% in the plane and −0.5% along its normal", "values": {"electron_barrier_eV": 1.13, "hole_barrier_eV": 0.82, "work_of_separation_J_per_m2": 4.04, "shortest_distance_across_A": 2.18, "interface_dipole_eV": -0.38}, "standard_errors": {}, "definitions": {"electron_barrier_eV": "The substrate's conduction edge less the Fermi level.", "hole_barrier_eV": "The Fermi level less the substrate's valence edge.", "work_of_separation_J_per_m2": "The energy to part the interface into two relaxed slabs, with the film still strained.", "shortest_distance_across_A": "The shortest distance between an atom of the substrate and one of the film.", "interface_dipole_eV": "How far joining raises the film's levels against the substrate's, from where a common vacuum level puts them."}, "search": ["the learned potential PET-MAD, with D3's dispersion, relaxed 32 placings of 2 pairs of endings, and has a work of separation of 4.43 J/m² for this one", "BP ends, before relaxing and in one cell of its face, in BP, BP at 1.6 Å", "Ti₂GaN ends, before relaxing and in one cell of its face, in Ti, N at 1.2 Å, Ti at 2.3 Å"], "other_endings": [], "bonding": "shortest distance across 2.18 Å (Ti–B, the film's atom first); contacts within 1.17 times their covalent radii and 0.7 Å of both atoms' shortest: Ti–B 12.7 per nm² at 2.18–2.75 Å, Ti–P 15.0 per nm² at 2.30–3.06 Å", "structure": {"cell_A": [[6.402, 4.527, 0.0], [-6.402, 9.054, 0.0], [0.0, 0.0, 48.0]], "symbols": "B P B P B P B P B P B P B P B P B P B P B P B P B P B P B P B P B P B P B P B P B P B P B P B P B P B P B P B P B P B P B P B P B P B P B P B P B P B P B P B P B P B P B P B P B P B P B P B P B P B P B P B P B P B P B P B P B P B P B P B P B P B P B P B P B P B P B P B P B P B P B P B P B P B P B P B P B P B P B P B P B P B P B P B P Ga Ti N Ti Ga Ti N Ti Ga Ti N Ti Ga Ti N Ti Ga Ti N Ti Ga Ti N Ti Ga Ti N Ti Ga Ti N Ti Ga Ti N Ti Ga Ti N Ti Ga Ti N Ti Ga Ti N Ti Ga Ti N Ti Ga Ti N Ti Ga Ti N Ti Ga Ti N Ti Ga Ti N Ti Ga Ti N Ti Ga Ti N Ti Ga Ti N Ti Ga Ti N Ti Ga Ti N Ti", "substrate_atoms": 168, "positions_from_the_learned_potential_A": [[-1.6, 6.56, 7.51], [-3.2, 5.61, 7.04], [-3.2, 4.53, 8.76], [-1.6, 7.95, 8.78], [-1.6, 6.79, 10.39], [-3.2, 5.66, 10.38], [-3.2, 4.53, 11.99], [-1.6, 7.92, 11.99], [-1.6, 6.79, 13.59], [-3.2, 5.66, 13.59], [-3.2, 4.53, 15.19], [-1.6, 7.92, 15.19], [-1.6, 6.79, 16.79], [-3.2, 5.66, 16.79], [-3.2, 4.53, 18.39], [-1.6, 7.92, 18.39], [-1.6, 6.79, 19.99], [-3.2, 5.66, 19.99], [-3.2, 4.53, 21.59], [-1.6, 7.92, 21.59], [-1.59, 6.79, 23.18], [-3.2, 5.66, 23.17], [-3.19, 4.54, 24.77], [-1.57, 7.92, 24.77], [-1.56, 6.81, 26.37], [-3.19, 5.74, 26.32], [-3.16, 4.69, 27.85], [-1.56, 7.94, 28.0], [-1.6, 11.08, 7.51], [-3.2, 10.14, 7.04], [-3.2, 9.06, 8.76], [4.8, 3.43, 8.78], [-1.6, 11.32, 10.39], [-3.2, 10.18, 10.38], [-3.2, 9.05, 11.99], [-1.6, 12.45, 11.99], [-1.6, 11.32, 13.59], [-3.2, 10.19, 13.59], [-3.2, 9.05, 15.19], [4.8, 3.4, 15.19], [-1.6, 11.32, 16.79], [-3.2, 10.19, 16.79], [-3.2, 9.05, 18.39], [4.8, 3.4, 18.39], [-1.6, 11.32, 19.99], [-3.2, 10.19, 19.99], [-3.2, 9.05, 21.59], [4.8, 3.4, 21.59], [-1.61, 11.31, 23.18], [-3.2, 10.18, 23.19], [-3.19, 9.03, 24.77], [4.78, 3.4, 24.77], [-1.63, 11.28, 26.32], [-3.2, 10.12, 26.39], [-3.23, 9.12, 28.07], [-1.65, 12.29, 27.98], [1.6, 2.03, 7.51], [0.0, 1.09, 7.04], [0.0, 0.0, 8.76], [1.6, 3.43, 8.78], [1.6, 2.26, 10.39], [0.0, 1.13, 10.38], [0.0, 0.0, 11.99], [1.6, 3.4, 11.99], [1.6, 2.26, 13.59], [-0.0, 1.13, 13.59], [0.0, 0.0, 15.19], [1.6, 3.4, 15.19], [1.6, 2.26, 16.79], [-0.0, 1.13, 16.79], [0.0, 0.0, 18.39], [1.6, 3.4, 18.39], [1.6, 2.26, 19.99], [-0.0, 1.13, 19.99], [0.0, 0.0, 21.59], [1.6, 3.4, 21.59], [1.6, 2.26, 23.18], [-0.01, 1.14, 23.19], [6.37, 4.52, 24.78], [1.59, 3.37, 24.77], [1.58, 2.15, 26.3], [-0.05, 1.07, 26.43], [-0.08, 13.51, 28.09], [1.58, 3.26, 27.84], [1.6, 6.56, 7.51], [0.0, 5.61, 7.04], [0.0, 4.53, 8.76], [1.6, 7.95, 8.78], [1.6, 6.79, 10.39], [0.0, 5.66, 10.38], [-0.0, 4.53, 11.99], [1.6, 7.92, 11.99], [1.6, 6.79, 13.59], [-0.0, 5.66, 13.59], [-0.0, 4.53, 15.19], [1.6, 7.92, 15.19], [1.6, 6.79, 16.79], [-0.0, 5.66, 16.79], [-0.0, 4.53, 18.39], [1.6, 7.92, 18.39], [1.6, 6.79, 19.99], [-0.0, 5.66, 19.99], [-0.0, 4.53, 21.59], [1.6, 7.92, 21.59], [1.6, 6.79, 23.2], [0.0, 5.65, 23.2], [0.01, 4.53, 24.82], [1.62, 7.93, 24.81], [1.62, 6.81, 26.43], [0.03, 5.67, 26.46], [0.07, 4.47, 28.03], [1.65, 8.04, 28.07], [1.6, 11.08, 7.51], [0.0, 10.14, 7.04], [0.0, 9.06, 8.76], [-4.8, 7.95, 8.78], [1.6, 11.32, 10.39], [0.0, 10.18, 10.38], [-0.0, 9.05, 11.99], [-4.8, 7.92, 11.99], [1.6, 11.32, 13.59], [0.0, 10.19, 13.59], [-0.0, 9.05, 15.19], [-4.8, 7.92, 15.19], [-4.8, 6.79, 16.79], [0.0, 10.19, 16.79], [-0.0, 9.05, 18.39], [-4.8, 7.92, 18.39], [1.6, 11.32, 19.99], [0.0, 10.19, 19.99], [-0.0, 9.05, 21.59], [-4.8, 7.92, 21.59], [1.6, 11.31, 23.17], [0.0, 10.19, 23.18], [0.02, 9.06, 24.77], [-4.82, 7.94, 24.75], [-4.8, 6.83, 26.32], [0.02, 10.22, 26.35], [-0.02, 9.22, 27.96], [-4.78, 7.89, 27.99], [4.8, 6.56, 7.51], [3.2, 5.61, 7.04], [3.2, 4.53, 8.76], [-1.6, 3.43, 8.78], [4.8, 6.79, 10.39], [3.2, 5.66, 10.38], [3.2, 4.53, 11.99], [-1.6, 3.4, 11.99], [-1.6, 2.26, 13.59], [3.2, 5.66, 13.59], [3.2, 4.53, 15.19], [-1.6, 3.4, 15.19], [-1.6, 2.26, 16.79], [3.2, 5.66, 16.79], [3.2, 4.53, 18.39], [-1.6, 3.4, 18.39], [-1.6, 2.26, 19.99], [3.2, 5.66, 19.99], [3.2, 4.53, 21.59], [-1.6, 3.4, 21.59], [4.8, 6.79, 23.19], [3.2, 5.66, 23.21], [3.18, 4.53, 24.82], [-1.6, 3.39, 24.8], [4.78, 6.76, 26.38], [3.18, 5.64, 26.47], [3.15, 4.48, 28.07], [-1.65, 3.49, 27.93], [-0.03, 13.04, 40.96], [4.64, 4.4, 38.81], [-1.18, 11.81, 37.67], [-0.01, 13.04, 36.53], [4.67, 4.41, 34.4], [0.01, 13.05, 32.26], [-1.18, 11.82, 31.14], [4.65, 4.44, 30.03], [0.55, 2.34, 40.96], [-1.18, 2.75, 38.81], [-0.6, 1.11, 37.67], [0.57, 2.34, 36.53], [-1.15, 2.76, 34.4], [0.61, 2.34, 32.28], [-0.55, 1.11, 31.17], [-1.13, 2.74, 30.11], [3.46, 3.16, 40.96], [1.73, 3.58, 38.81], [2.31, 1.93, 37.67], [3.48, 3.17, 36.53], [1.76, 3.58, 34.4], [3.5, 3.16, 32.27], [2.34, 1.96, 31.08], [1.71, 3.69, 30.07], [-1.78, 4.4, 40.96], [2.89, 9.34, 38.81], [3.48, 7.69, 37.67], [-1.76, 4.4, 36.53], [2.92, 9.34, 34.4], [-1.77, 4.42, 32.28], [3.5, 7.65, 31.13], [2.89, 9.24, 30.03], [1.13, 5.22, 40.96], [-0.6, 5.63, 38.81], [-0.01, 3.99, 37.67], [1.15, 5.23, 36.53], [-0.57, 5.64, 34.4], [1.14, 5.25, 32.29], [-0.03, 4.02, 31.17], [-0.65, 5.65, 29.96], [4.04, 6.04, 40.96], [2.31, 6.46, 38.81], [2.9, 4.81, 37.67], [4.06, 6.05, 36.53], [2.34, 6.46, 34.4], [4.07, 6.05, 32.3], [2.92, 4.82, 31.23], [2.32, 6.4, 29.98], [-4.1, 6.45, 40.96], [0.56, 11.39, 38.81], [1.15, 9.75, 37.67], [-4.09, 6.46, 36.53], [0.59, 11.4, 34.4], [-4.1, 6.46, 32.24], [1.14, 9.75, 31.09], [0.5, 11.39, 29.94], [-1.19, 7.28, 40.96], [-2.93, 7.69, 38.81], [-2.34, 6.05, 37.67], [-1.18, 7.28, 36.53], [-2.9, 7.7, 34.4], [-1.2, 7.28, 32.25], [-2.38, 6.04, 31.08], [-3.01, 7.71, 29.98], [1.72, 8.1, 40.96], [-0.02, 8.51, 38.81], [0.57, 6.87, 37.67], [1.73, 8.11, 36.53], [0.01, 8.52, 34.4], [1.73, 8.09, 32.26], [0.57, 6.83, 31.1], [-0.01, 8.48, 30.01], [-3.52, 9.33, 40.96], [-5.26, 9.75, 38.81], [-4.67, 8.1, 37.67], [-3.5, 9.34, 36.53], [-5.23, 9.76, 34.4], [-3.5, 9.35, 32.25], [-4.71, 8.12, 31.11], [-5.21, 9.76, 29.92], [-0.61, 10.16, 40.96], [-2.35, 10.57, 38.81], [-1.76, 8.93, 37.67], [-0.59, 10.16, 36.53], [-2.32, 10.58, 34.4], [-0.6, 10.15, 32.25], [-1.79, 8.94, 31.08], [-2.34, 10.59, 29.94]], "relaxed_positions_A": [[-1.6, 6.56, 7.51], [-3.2, 5.61, 7.04], [-3.2, 4.53, 8.76], [-1.6, 7.95, 8.78], [-1.6, 6.79, 10.39], [-3.2, 5.66, 10.38], [-3.2, 4.53, 11.99], [-1.6, 7.92, 11.99], [-1.6, 6.79, 13.59], [-3.2, 5.66, 13.59], [-3.2, 4.53, 15.19], [-1.6, 7.92, 15.19], [-1.6, 6.79, 16.79], [-3.2, 5.66, 16.79], [-3.2, 4.53, 18.39], [-1.6, 7.92, 18.39], [-1.6, 6.79, 19.99], [-3.2, 5.66, 19.99], [-3.2, 4.53, 21.59], [-1.6, 7.92, 21.59], [-1.59, 6.79, 23.19], [-3.2, 5.66, 23.18], [-3.19, 4.54, 24.78], [-1.57, 7.92, 24.79], [-1.56, 6.82, 26.4], [-3.18, 5.73, 26.35], [-3.13, 4.67, 27.88], [-1.54, 7.98, 28.0], [-1.6, 11.08, 7.51], [-3.2, 10.14, 7.04], [-3.2, 9.06, 8.76], [4.8, 3.43, 8.78], [-1.6, 11.32, 10.39], [-3.2, 10.18, 10.38], [-3.2, 9.05, 11.99], [-1.6, 12.45, 11.99], [-1.6, 11.32, 13.59], [-3.2, 10.19, 13.59], [-3.2, 9.05, 15.19], [4.8, 3.4, 15.19], [-1.6, 11.32, 16.79], [-3.2, 10.19, 16.79], [-3.2, 9.05, 18.39], [4.8, 3.4, 18.39], [-1.6, 11.32, 19.99], [-3.2, 10.19, 19.99], [-3.2, 9.05, 21.59], [4.8, 3.4, 21.59], [-1.61, 11.31, 23.18], [-3.2, 10.18, 23.19], [-3.19, 9.03, 24.78], [4.78, 3.39, 24.77], [-1.63, 11.27, 26.32], [-3.21, 10.12, 26.4], [-3.24, 9.13, 28.1], [-1.66, 12.28, 27.97], [1.6, 2.03, 7.51], [0.0, 1.09, 7.04], [0.0, 0.0, 8.76], [1.6, 3.43, 8.78], [1.6, 2.26, 10.39], [0.0, 1.13, 10.38], [0.0, 0.0, 11.99], [1.6, 3.4, 11.99], [1.6, 2.26, 13.59], [0.0, 1.13, 13.59], [0.0, 0.0, 15.19], [1.6, 3.4, 15.19], [1.6, 2.26, 16.79], [0.0, 1.13, 16.79], [0.0, 0.0, 18.39], [1.6, 3.4, 18.39], [1.6, 2.26, 19.99], [0.0, 1.13, 19.99], [0.0, 0.0, 21.59], [1.6, 3.4, 21.59], [1.59, 2.26, 23.18], [-0.01, 1.13, 23.19], [6.38, 4.51, 24.79], [1.58, 3.37, 24.78], [1.57, 2.14, 26.32], [-0.05, 1.05, 26.44], [-0.08, 13.5, 28.1], [1.56, 3.25, 27.85], [1.6, 6.56, 7.51], [0.0, 5.61, 7.04], [0.0, 4.53, 8.76], [1.6, 7.95, 8.78], [1.6, 6.79, 10.39], [0.0, 5.66, 10.38], [0.0, 4.53, 11.99], [1.6, 7.92, 11.99], [1.6, 6.79, 13.59], [0.0, 5.66, 13.59], [0.0, 4.53, 15.19], [1.6, 7.92, 15.19], [1.6, 6.79, 16.79], [0.0, 5.66, 16.79], [0.0, 4.53, 18.39], [1.6, 7.92, 18.39], [1.6, 6.79, 19.99], [0.0, 5.66, 19.99], [0.0, 4.53, 21.59], [1.6, 7.92, 21.59], [1.6, 6.79, 23.21], [0.0, 5.65, 23.21], [0.0, 4.53, 24.84], [1.61, 7.93, 24.82], [1.61, 6.81, 26.45], [0.03, 5.66, 26.49], [0.04, 4.45, 28.06], [1.65, 8.06, 28.07], [1.6, 11.08, 7.51], [0.0, 10.14, 7.04], [0.0, 9.06, 8.76], [-4.8, 7.95, 8.78], [1.6, 11.32, 10.39], [0.0, 10.18, 10.38], [0.0, 9.05, 11.99], [-4.8, 7.92, 11.99], [1.6, 11.32, 13.59], [0.0, 10.19, 13.59], [0.0, 9.05, 15.19], [-4.8, 7.92, 15.19], [-4.8, 6.79, 16.79], [0.0, 10.19, 16.79], [0.0, 9.05, 18.39], [-4.8, 7.92, 18.39], [1.6, 11.32, 19.99], [0.0, 10.19, 19.99], [0.0, 9.05, 21.59], [-4.8, 7.92, 21.59], [1.6, 11.31, 23.17], [0.0, 10.19, 23.18], [0.02, 9.06, 24.78], [-4.81, 7.93, 24.75], [-4.79, 6.83, 26.33], [0.02, 10.23, 26.36], [0.0, 9.25, 28.0], [-4.77, 7.87, 27.99], [4.8, 6.56, 7.51], [3.2, 5.61, 7.04], [3.2, 4.53, 8.76], [-1.6, 3.43, 8.78], [4.8, 6.79, 10.39], [3.2, 5.66, 10.38], [3.2, 4.53, 11.99], [-1.6, 3.4, 11.99], [-1.6, 2.26, 13.59], [3.2, 5.66, 13.59], [3.2, 4.53, 15.19], [-1.6, 3.4, 15.19], [-1.6, 2.26, 16.79], [3.2, 5.66, 16.79], [3.2, 4.53, 18.39], [-1.6, 3.4, 18.39], [-1.6, 2.26, 19.99], [3.2, 5.66, 19.99], [3.2, 4.53, 21.59], [-1.6, 3.4, 21.59], [4.8, 6.79, 23.19], [3.19, 5.66, 23.21], [3.17, 4.52, 24.83], [-1.6, 3.38, 24.8], [4.78, 6.74, 26.38], [3.17, 5.63, 26.48], [3.13, 4.46, 28.08], [-1.65, 3.44, 27.89], [0.0, 13.08, 41.0], [4.67, 4.44, 38.85], [-1.15, 11.85, 37.71], [0.02, 13.09, 36.57], [4.7, 4.45, 34.44], [0.02, 13.07, 32.28], [-1.17, 11.86, 31.16], [4.66, 4.46, 30.04], [0.59, 2.38, 41.0], [-1.15, 2.8, 38.85], [-0.56, 1.15, 37.71], [0.6, 2.39, 36.57], [-1.12, 2.81, 34.44], [0.62, 2.37, 32.31], [-0.54, 1.13, 31.19], [-1.1, 2.77, 30.11], [3.5, 3.21, 41.0], [1.76, 3.62, 38.85], [2.35, 1.98, 37.71], [3.51, 3.21, 36.57], [1.79, 3.63, 34.44], [3.51, 3.18, 32.3], [2.35, 1.98, 31.13], [1.72, 3.71, 30.09], [-1.74, 4.44, 41.0], [2.92, 9.38, 38.85], [3.51, 7.74, 37.71], [-1.73, 4.45, 36.57], [2.95, 9.39, 34.44], [-1.76, 4.45, 32.31], [3.5, 7.69, 31.15], [2.87, 9.29, 30.05], [1.17, 5.26, 41.0], [-0.57, 5.68, 38.85], [0.02, 4.04, 37.71], [1.18, 5.27, 36.57], [-0.54, 5.69, 34.44], [1.16, 5.28, 32.33], [-0.01, 4.05, 31.22], [-0.62, 5.67, 30.01], [4.08, 6.09, 41.0], [2.34, 6.5, 38.85], [2.93, 4.86, 37.71], [4.1, 6.09, 36.57], [2.37, 6.51, 34.44], [4.09, 6.09, 32.32], [2.94, 4.85, 31.26], [2.35, 6.42, 30.02], [-4.07, 6.5, 41.0], [0.6, 11.44, 38.85], [1.18, 9.8, 37.71], [-4.05, 6.51, 36.57], [0.62, 11.45, 34.44], [-4.09, 6.49, 32.26], [1.13, 9.78, 31.14], [0.49, 11.4, 29.95], [-1.16, 7.32, 41.0], [-2.9, 7.74, 38.85], [-2.31, 6.09, 37.71], [-1.14, 7.33, 36.57], [-2.87, 7.74, 34.44], [-1.19, 7.31, 32.28], [-2.37, 6.07, 31.12], [-2.99, 7.72, 29.98], [1.75, 8.15, 41.0], [0.01, 8.56, 38.85], [0.6, 6.92, 37.71], [1.77, 8.15, 36.57], [0.04, 8.57, 34.44], [1.73, 8.12, 32.3], [0.59, 6.86, 31.15], [-0.01, 8.49, 30.04], [-3.49, 9.38, 41.0], [-5.22, 9.79, 38.85], [-4.64, 8.15, 37.71], [-3.47, 9.39, 36.57], [-5.2, 9.8, 34.44], [-3.49, 9.37, 32.27], [-4.71, 8.14, 31.14], [-5.19, 9.78, 29.93], [-0.58, 10.2, 41.0], [-2.31, 10.62, 38.85], [-1.73, 8.97, 37.71], [-0.56, 10.21, 36.57], [-2.29, 10.62, 34.44], [-0.59, 10.18, 32.27], [-1.78, 8.96, 31.12], [-2.35, 10.6, 29.96]], "largest_force_eV_per_A": 0.047}, "notes_on_the_results": {"warnings": ["Alone, the slab of BP has states deep in its gap, as a face that isn't fully reconstructed does. Its bare levels, the dipole and the work may therefore be far from a real surface's, and so may the line-up where the crystals hardly bond."]}, "run_times": ["structure search with the learned potential PET-MAD and D3 (256 atoms): 1,121 s on 16 vCPUs (AMD EPYC).", "r²SCAN+rVV10 potentials and edges of a bulk crystal in our DFT code (2 atoms): 6 s on 16 vCPUs (Intel Xeon).", "HSE06 band edges of a bulk crystal in our DFT code (2 atoms): 7 s on 16 vCPUs (Intel Xeon).", "r²SCAN+rVV10 relaxation of a slab in our DFT code, 3 runs (88 to 256 atoms): 75 to 707 s each on 16 vCPUs (Intel Xeon).", "r²SCAN+rVV10 single point of a slab in our DFT code (256 atoms): 363 s on 60 vCPUs (Intel Xeon).", "r²SCAN+rVV10 single point of a slab in our DFT code, 2 runs (88 to 168 atoms): 182 to 285 s each on 16 vCPUs (Intel Xeon)."]}